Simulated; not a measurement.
{"reaction": "GaH2(C2H5) + AlH3 → GaH3 + AlH2(C2H5)", "what": "Exchange of ligands in the gas: C2H5 on Ga changes places with H on the Al of AlH3.", "about": "One reaction of two uncharged molecules in the gas. The first is a precursor for atomic layer or chemical vapour deposition, a fragment of one or the product of its earlier exchanges, and the other a co-reactant, etchant, by-product or radical that it may meet. Such reactions run where doses overlap, and are only analogues of those on a surface. The reaction was listed by rule, so the same pair may react faster in another way, and its molecules may never have been made. Each is taken as a monomer, though some, such as BH3 and many of Al's, dimerise. Formulas show which atoms are joined, and no multiple bonds.", "method": {"program": "PySCF 2.15.1, in Gaussian basis sets with density fitting. Elements beyond Kr have scalar-relativistic core potentials, and lighter ones no relativity.", "search": "The learned potential OrbMol-v2 searched each molecule's shapes, conformers and spins. It sought the path from random guesses with the bonds half made, and by drawing the free molecules together, and followed each saddle down on both sides. Isomers of one complex are taken to interconvert freely.", "structures": "The lowest few forms of each molecule and the lowest path's saddles were relaxed in ωB97X-D3(BJ), in def2-TZVP with def2-SVP on C and H. So were that path's intermediates, and the reactants' complex and the deepest one where the potential binds them by over 34 kJ/mol, in one whole spin. That functional also gave the harmonic vibrations (by finite differences), the dipoles, the Mayer bond orders and the Hirshfeld charges, whose free atoms are spherical, spin-restricted Hartree–Fock ones.", "energies": "Single points on those structures in def2-TZVPD, with no counterpoise correction. ωB97M-V is the main method, and each molecule has the spin that is lowest in it. Open shells are unrestricted, and so is a singlet saddle, pair's complex or molecule with a partly filled d shell, where ωB97X-D3(BJ) finds that lower. Those states were tested for stability only in that functional, from which the others start. The d⁰ molecules of Cr, Ru and Os were tested too, unless a doubt says otherwise, but are taken as open shells only where all four functionals prefer that by 8 kJ/mol or more, since exact exchange favours it. Other singlet molecules are restricted and untested. r²SCAN has no exact exchange, and usually puts barriers too low. Spin–orbit coupling is left out, but for the levels of free O, OH and halogen atoms, which are from separate first-order PBE0 runs in our DFT code.", "CCSD(T)": "On restricted Hartree–Fock orbitals with a frozen core, in def2-TZVPP, plus MP2's change on going to def2-QZVPP. It isn't extrapolated to a complete basis. Transition metals' outer s and p shells, and the d shells of Ga to Br and In to I, are correlated in these valence bases with no counterpoise correction, which overbinds their saddles and complexes (by up to 26 kJ/mol, or 39%, in a few tests in MP2).", "thermal_terms": "Ideal gases at 1 bar, of rigid rotors with unscaled harmonic vibrations, each in one conformer. The entropy of modes under about 100 cm⁻¹ is damped by Grimme's formula. All the methods share these terms.", "rates": "Transition-state theory from the free reactants over each saddle, with Eckart's tunnelling. That is in series with their meeting, as hard spheres 5 Å across, and with the products' parting, by detailed balance with such a meeting (or for a single product, with its falling apart at kT/h). They're forward rates, in the limit of high pressure, with any complex in a steady state. An error of 10 kJ/mol changes one eightfold at 300 °C. The shared entropies' error can be tenfold too, and isn't in the spread."}, "known_errors": ["Against measurements on small molecules, ωB97M-V missed three of our five marks. Its reaction enthalpies are off by 7 kJ/mol on average (8%) in 27 cases with no transition metal, which passed, and by 20 (24%) in 14 with one, which missed. Its 16 rates of abstraction are off threefold on average, which passed. Its 12 other rates are off twentyfold, and their changes between like cases by 106%, which missed. The worst are its only two of transition metals: Ti(NMe2)4 with NH3 is ten million times too slow, for no known reason, and Fe(CO)4 with H2, which changes spin, 20,000 times too fast. Its 20 activation energies are off by 7 kJ/mol (42%), which missed. In that order CCSD(T), which lacks that Ti case, is off by 6%, 16%, elevenfold, eightfold and 21%. Four more cases have no calculated rate. Nearly all the rates are of silanes and germanes, and none is of Mo, W, Ru, Rh or Ir, nor of an exchange between centres, a silylation, an addition to an oxo or a transfer of O.", "In 47 random cases with a rate, most of them small, a separate search from other random starts gave one over ten times higher in 1 (2%), by 300,000 times, and over ten times lower in 2.", "DFT refines only the potential's lowest saddle for a stage, unless that fails. "], "molecules": {"GaH2(C2H5)": {"spin": "singlet", "reacting_bonds": ["Ga–C 1.97 Å, order 1.01"], "charges_e": ["Ga +0.42"], "dipole_D": 0.78, "symmetry_number": 1}, "AlH3": {"spin": "singlet", "reacting_bonds": ["Al–H 1.59 Å, order 0.95"], "charges_e": ["Al +0.49"], "dipole_D": 0.0, "symmetry_number": 6}, "GaH3": {"spin": "singlet", "reacting_bonds": ["Ga–H 1.57 Å, order 0.96"], "charges_e": ["Ga +0.40"], "dipole_D": 0.0, "symmetry_number": 6}, "AlH2(C2H5)": {"spin": "singlet", "reacting_bonds": ["Al–C 1.95 Å, order 1.03"], "charges_e": ["Al +0.51"], "dipole_D": 0.8, "symmetry_number": 1}}, "reaction_enthalpy_at_298_K_kJ_mol": {"ωB97M-V": -8.7, "PW6B95-D3(BJ)": -8.0, "PBE0-D3(BJ)": -8.4, "r²SCAN-D4": -8.9, "CCSD(T)": -2.2, "range": "6.7 kJ/mol, of values near zero", "signs": "agree"}, "of_which_zero_point_kJ_mol": 0.1, "reaction_entropy_at_298_K_J_mol_K": 2.2, "ωB97M-V_reaction_free_energy_at_1_bar_kJ_mol": {"100 °C": -9.5, "200 °C": -9.7, "300 °C": -9.9, "400 °C": -10.0}, "paths": [{"whole_spin": "singlet", "tries": 64, "path": "The lowest found. A lower one may exist.", "stages": [{"no_barrier": "On the potential the free reactants can fall together into the products' complex with no barrier. ωB97X-D3(BJ) single points at 18 places on that approach, from +1 to -133 kJ/mol over those molecules in their lowest spins, show none over 4 kJ/mol, though one between two of them wouldn't show, and that functional and basis tend to bind more than ωB97M-V does."}], "lowest_complexes_found": [{"what": "the products' complex", "enthalpy_over_the_free_reactants_at_298_K_kJ_mol": {"ωB97M-V": -132.5, "PW6B95-D3(BJ)": -141.0, "PBE0-D3(BJ)": -145.5, "r²SCAN-D4": -151.3, "range": "18.8 kJ/mol, 13% of their mean size", "signs": "agree"}, "entropy_at_298_K_J_mol_K": -154.6, "parting": ["Ga–C 3.87 Å, order 0.00", "Al–H 3.52 Å, order 0.00"], "forming": ["Ga–H 1.55 Å, order 0.97", "Al–C 1.95 Å, order 1.05"], "other_bonds_between_the_two": ["Ga–Al 2.57 Å, order 0.38", "Ga–H 1.73 Å, order 0.49", "H–Al 1.76 Å, order 0.46"], "charge_on_the_first_reactants_atoms_e": -0.05}, {"what": "the reactants' complex", "enthalpy_over_the_free_reactants_at_298_K_kJ_mol": {"ωB97M-V": -122.9, "PW6B95-D3(BJ)": -132.5, "PBE0-D3(BJ)": -136.5, "r²SCAN-D4": -141.5, "range": "18.6 kJ/mol, 14% of their mean size", "signs": "agree"}, "entropy_at_298_K_J_mol_K": -156.8, "parting": ["Ga–C 1.96 Å, order 1.03", "Al–H 1.74 Å, order 0.50"], "forming": ["Ga–H 1.76 Å, order 0.44", "Al–C 3.87 Å, order 0.00"], "other_bonds_between_the_two": ["Ga–Al 2.58 Å, order 0.36", "H–Al 1.74 Å, order 0.50"], "charge_on_the_first_reactants_atoms_e": 0.05}]}], "rates": {"no_saddle": "The methods enter only by the reaction's free energy, so their agreement says nothing of the rate's error.", "°C": [100, 200, 300, 400], "log10_rate_constant_cm3_per_molecule_and_s": {"ωB97M-V": [-9.4, -9.3, -9.3, -9.3], "PW6B95-D3(BJ)": [-9.4, -9.3, -9.3, -9.3], "PBE0-D3(BJ)": [-9.4, -9.3, -9.3, -9.3], "r²SCAN-D4": [-9.4, -9.3, -9.3, -9.3], "CCSD(T)": [-9.5, -9.5, -9.4, -9.4], "range": [0.1, 0.2, 0.1, 0.1]}, "ωB97M-V_log10_chance_per_collision": [0.0, 0.0, -0.1, -0.1], "ωB97M-V_limited_at_300_°C_by": "the reactants' meeting, so this is only a ceiling, and the need to line up can make the real rate far lower"}, "doubts": ["Some of these results are doubtful; see the notes after them."], "notes_on_the_results": {"doubts": ["At 100 °C and 1 bar a complex's free energy in ωB97M-V is 65 kJ/mol under both the free reactants' and the products'. So once collisions have cooled it the pair can be held there, and the products may come far more slowly than this rate, which counts only free reactants."]}, "run_times": ["search over shapes, conformers and spins, with the learned potential OrbMol-v2, 4 runs (4 to 10 atoms): 11 to 29 s each on 4 vCPUs (AMD EPYC, Intel Xeon).", "ωB97X-D3(BJ) relaxations and vibrations, and single points in four functionals, in PySCF, 4 runs (4 to 10 atoms): 15 to 173 s each on 4 vCPUs (AMD EPYC, Intel Xeon).", "search for a reaction's path, with the learned potential OrbMol-v2 (14 atoms): 339 s on 16 vCPUs (AMD EPYC).", "ωB97X-D3(BJ) single points along a path, in PySCF (14 atoms): 159 s on 8 vCPUs (AMD EPYC).", "ωB97X-D3(BJ) relaxation of a complex, its vibrations, and single points in four functionals, in PySCF, 2 runs (14 atoms): 283 to 302 s each on 8 vCPUs (AMD EPYC).", "CCSD(T) in a triple-zeta basis, and MP2 in that and a quadruple-zeta one, in PySCF (10 atoms): 222 s on 8 vCPUs (AMD EPYC).", "CCSD(T) in a triple-zeta basis, and MP2 in that and a quadruple-zeta one, in PySCF, 3 runs (4 to 10 atoms): 7 to 125 s each on 4 vCPUs (AMD EPYC, Intel Xeon)."]}